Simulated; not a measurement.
{"material": "amorphous Sb₁₈Ge₁₅As₅Se₆₂", "family": "chalcogenide glasses", "design": {"Ge": 15, "As": 5, "Sb": 18, "Si": 0, "Ga": 0, "chalcogens": {"Se": 100}}, "nominal_atomic_percent": {"Sb": 18, "Ge": 15, "As": 5, "Se": 62.0}, "method": "One small cell of this glass, which a learned potential quenched from the melt. r²SCAN-D3 in the DFT code relaxed the atoms without spin, in a cell whose volume the potential had set, and HSE06 was run on the result. A gap lies between a cell's highest filled and lowest empty levels at Γ. The gap without tail states leaves about four orbitals per hundred atoms out of each band. The formation energy is from the elements' crystals, with no correction. The quench is many orders of magnitude faster than any real melt's, and the glass has no hydrogen or pores, so a deposited film may be denser or lighter. This composition may crystallise or unmix when it is really melted. In tests r²SCAN-D3 lowered the potential's resting cells by 20 to 75 meV/atom, so the potential's structures are approximate.", "check_against_measurements": "None of these values has been checked against measurements.", "atoms_in_the_cell": {"As": 4, "Ge": 12, "Sb": 14, "Se": 49}, "shows_crystalline_order": false, "formation_energy_ev_per_atom": -0.174, "r2scan_gap_ev": 1.241, "r2scan_gap_without_tail_states_ev": 1.672, "hse06_gap_ev": 1.735, "hse06_gap_without_tail_states_ev": 2.137, "relaxation": {"converged": true, "steps": 19, "energy_change_ev": -2.11, "largest_force_left_ev_per_angstrom": 0.041}, "structure_from_the_learned_potential": {"cubic_cell_side_angstrom": 13.514, "positions_angstrom": {"As": [[0.374, 11.965, 8.14], [12.397, 12.201, 4.038], [11.258, 7.456, 5.27], [7.933, 0.878, 7.188]], "Ge": [[2.616, 3.769, 9.32], [0.215, 5.332, 6.854], [8.709, 3.819, 9.23], [5.138, 11.033, 0.131], [0.574, 7.455, 0.519], [6.786, 9.323, 11.634], [11.942, 8.23, 11.35], [5.384, 11.237, 8.77], [7.19, 6.304, 0.268], [5.897, 4.615, 8.306], [12.966, 8.463, 8.424], [1.426, 10.605, 2.551]], "Sb": [[12.345, 1.095, 10.47], [9.261, 2.048, 12.392], [8.018, 12.213, 4.52], [0.737, 4.011, 12.759], [6.245, 3.611, 2.044], [6.364, 5.694, 4.646], [4.35, 0.083, 2.083], [12.195, 11.495, 13.327], [3.275, 10.351, 6.26], [9.106, 8.769, 2.535], [3.002, 0.38, 9.913], [12.98, 4.032, 3.273], [10.036, 1.612, 2.641], [2.889, 5.45, 3.141]], "Se": [[4.557, 9.054, 12.446], [5.279, 4.927, 13.501], [12.062, 10.482, 7.529], [12.689, 0.5, 7.939], [3.563, 12.762, 13.269], [6.716, 7.974, 1.881], [0.146, 12.597, 11.497], [0.857, 7.092, 2.874], [0.889, 9.856, 0.108], [11.42, 5.245, 6.275], [2.856, 2.688, 11.49], [11.956, 1.896, 4.358], [5.398, 11.866, 6.45], [0.418, 12.903, 2.319], [6.525, 1.143, 1.08], [7.87, 9.033, 4.881], [9.385, 8.378, 6.552], [0.321, 4.382, 9.07], [7.905, 5.88, 8.329], [7.509, 1.269, 4.817], [9.702, 2.521, 7.489], [0.558, 8.873, 10.486], [11.918, 6.81, 13.27], [11.143, 7.202, 9.352], [3.263, 10.149, 8.863], [10.224, 4.087, 11.032], [1.291, 3.024, 1.603], [1.443, 4.082, 5.112], [11.387, 1.79, 0.373], [3.211, 1.98, 7.878], [10.571, 10.1, 11.79], [3.965, 5.73, 9.107], [4.163, 7.021, 4.798], [2.169, 6.192, 12.827], [7.126, 9.688, 9.293], [8.162, 7.359, 11.909], [5.167, 11.135, 2.522], [0.998, 7.579, 6.832], [1.532, 12.269, 6.032], [7.388, 11.261, 12.898], [10.196, 12.438, 2.764], [12.751, 9.888, 3.518], [5.529, 13.205, 10.08], [9.946, 0.136, 10.742], [9.294, 12.443, 6.761], [5.519, 3.726, 6.132], [6.595, 2.925, 9.869], [10.18, 6.554, 3.341], [8.554, 4.562, 1.222]]}}, "structure_relaxed_by_dft": {"cubic_cell_side_angstrom": 13.514, "positions_angstrom": {"As": [[0.521, 11.852, 8.368], [12.076, 12.395, 3.977], [11.57, 7.333, 5.133], [8.119, 0.958, 7.057]], "Ge": [[2.784, 3.635, 9.122], [0.42, 5.455, 6.965], [8.732, 3.833, 9.039], [4.985, 10.969, 0.143], [0.45, 7.473, 0.607], [6.791, 9.328, 11.659], [11.91, 8.367, 11.439], [5.476, 11.139, 8.826], [7.068, 6.383, 0.348], [5.949, 4.672, 8.154], [12.968, 8.581, 8.609], [1.107, 10.429, 2.966]], "Sb": [[12.233, 1.019, 10.543], [8.991, 1.856, 12.087], [7.913, 12.423, 4.214], [0.092, 3.959, 13.29], [6.064, 3.917, 2.3], [6.511, 5.901, 4.513], [4.415, 13.309, 2.322], [12.315, 11.541, 13.448], [3.4, 10.342, 6.206], [9.488, 8.624, 2.421], [3.062, 0.31, 9.594], [13.034, 4.063, 2.701], [9.695, 1.702, 2.393], [2.857, 5.574, 3.417]], "Se": [[4.448, 9.182, 12.181], [4.898, 5.43, 0.523], [12.057, 10.593, 7.784], [13.071, 0.513, 8.127], [3.601, 12.884, 13.395], [6.964, 7.977, 2.067], [0.247, 12.725, 11.664], [0.725, 7.12, 2.964], [0.956, 9.855, 0.34], [11.627, 5.284, 6.433], [2.983, 2.396, 11.149], [11.663, 2.126, 3.947], [5.55, 11.814, 6.542], [0.396, 12.835, 2.481], [6.846, 0.159, 1.622], [8.542, 9.473, 4.758], [9.771, 8.338, 6.42], [0.508, 4.354, 9.066], [7.945, 5.946, 8.221], [7.485, 1.416, 4.729], [9.869, 2.6, 7.364], [0.595, 8.899, 10.666], [11.703, 7.09, 13.475], [11.226, 7.184, 9.462], [3.489, 9.824, 8.758], [10.06, 3.999, 10.998], [1.49, 2.803, 1.611], [1.717, 4.241, 5.406], [11.077, 1.62, 0.121], [3.437, 1.95, 7.594], [10.65, 10.305, 11.785], [3.995, 5.675, 9.051], [4.306, 7.342, 4.516], [1.724, 6.012, 12.835], [7.34, 9.788, 9.374], [7.841, 7.164, 11.783], [4.612, 10.694, 2.506], [0.975, 7.764, 6.947], [1.547, 12.183, 6.172], [7.312, 11.136, 13.155], [10.021, 12.57, 2.482], [12.212, 10.014, 3.588], [5.474, 13.001, 10.242], [9.828, 0.013, 10.464], [9.365, 12.523, 6.448], [5.592, 3.896, 5.951], [6.627, 2.863, 9.557], [10.192, 6.324, 3.395], [8.318, 4.458, 1.064]]}}, "run_times": ["a learned potential's quench at 0.5 K/ps in LAMMPS, 4 melts to a run, 4 runs (400 atoms): 6,597 to 7,036 s each on 4 vCPUs (AMD EPYC).", "a learned potential's quench of 6 small cells in LAMMPS (79 atoms): 302 s on 4 vCPUs (AMD EPYC).", "r²SCAN-D3 relaxation, 6 runs (77 to 79 atoms): 158 to 520 s each on 16 vCPUs (AMD EPYC, Intel Xeon).", "r²SCAN-D3 single point, 6 runs (77 to 79 atoms): 11 to 20 s each on 16 vCPUs (AMD EPYC).", "HSE06 single point, 6 runs (77 to 79 atoms): 30 to 49 s each on 16 vCPUs (AMD EPYC)."]}